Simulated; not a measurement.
{"series": "Guests on Al's site in Al4Sb3As (P-43m)", "what_changes": "the guest", "about": "These values are gathered from the members' own records, and the series may have further members that aren't given here. A pair of members is compared in the methods that have both. The methods disagree on it if two put it in opposite orders, each by more than any stated margin, and it's otherwise too close to tell if one is within that margin. Signs are counted likewise. A percentage is null where the mean size is within the margin. Agreement between methods doesn't show that they're right.", "quantities": [{"quantity": "the donor level, at which it stops being positive, in eV below the conduction-band bottom", "methods_and_checks": ["Each member is one guest atom in a supercell at one k-point, corrected for the cell's size, and usually by a larger cell in r²SCAN, which in narrow gaps has four. With VASP its structures were searched for in PBEsol and relaxed in r²SCAN, with rVV10 where that is named. The hybrids HSE06 and DD-RSH-CAM, in our DFT code, start mainly from those and from each other's, and r²SCAN's levels are set against HSE06's band edges, so the three aren't independent. Spin–orbit coupling is left out. Where an element has several sites, members may be on different ones. A value that isn't settled is left out, and the members' own records have further doubts. On 104 measured levels r²SCAN was 14% of the gap off on average, which passed our mark. It missed on 3d metals on a site and in Ge. On 105 measured levels HSE06 was 13% of the gap off on average, which passed our mark. It missed on 3d metals on a site, on interstitials and in Ge. On 98 measured levels DD-RSH-CAM was 16% of the gap off on average, which passed our mark. It missed on 3d metals on a site, on interstitials, in Ge, on single acceptors, on interstitial hydrogen and on 3d metals. The tests of the method as it's run here weren't blind: the calculation, and our rules for which values count, were refined after results on those cases had been seen, though nothing was fitted to them. In earlier blind tests against measurement, all three passed our mark on hydrogen and missed it on single donors, and r²SCAN passed it on 3d metals and missed it on single acceptors. A level in the gap is never negative, so the tally of signs says nothing here."], "members": [{"member": "Li", "note": "None is counted, though there may be one, in each method. It has no larger supercell. In DD-RSH-CAM a state came from a start with a further trapped hole, which r²SCAN+rVV10 wasn't given."}, {"member": "Be", "note": "None was found in each method."}, {"member": "B", "note": "None was found in each method."}, {"member": "C", "r²SCAN+rVV10": 0.67, "HSE06": 0.6, "DD-RSH-CAM": 0.69}, {"member": "Na", "note": "None is counted, though there may be one, in each method. It has no larger supercell."}, {"member": "Mg", "note": "None was found in each method."}, {"member": "Si", "note": "A hydrogen-like model gives it in each method.", "r²SCAN+rVV10": 0.02, "HSE06": 0.02, "DD-RSH-CAM": 0.02}, {"member": "P", "r²SCAN+rVV10": 0.73, "HSE06": 0.78, "DD-RSH-CAM": 0.81}, {"member": "K", "note": "It has no larger supercell."}, {"member": "Ca", "note": "None was found in each method. It has no larger supercell."}, {"member": "Sc", "note": "None was found in each method."}, {"member": "Ti", "note": "None was found in DD-RSH-CAM.", "r²SCAN+rVV10": 0.86, "HSE06": 1.27}, {"member": "V", "note": "None was found in each method."}, {"member": "Cr", "note": "None was found in HSE06 and DD-RSH-CAM.", "r²SCAN+rVV10": 1.21}, {"member": "Mn", "note": "None was found in each method. It has no larger supercell."}, {"member": "Fe", "note": "None was found in each method."}, {"member": "Co", "note": "None was found in each method. It has no larger supercell."}, {"member": "Ni", "note": "None is counted, though there may be one, in each method. At a charge of +1 the larger supercell gave no usable energy for its lowest state."}, {"member": "Cu", "note": "None was found in each method."}, {"member": "Zn", "note": "None was found in each method."}, {"member": "Ga", "note": "None was found in each method."}, {"member": "Ge", "note": "It isn't settled in r²SCAN+rVV10.", "HSE06": 0.22, "DD-RSH-CAM": 0.22}, {"member": "Sr", "note": "None was found in each method."}, {"member": "Y", "note": "None was found in each method."}, {"member": "Zr", "note": "It rests on a trapped carrier's orbital in r²SCAN+rVV10.", "r²SCAN+rVV10": 0.45, "HSE06": 0.57, "DD-RSH-CAM": 0.59}, {"member": "Nb", "r²SCAN+rVV10": 1.09, "HSE06": 1.25, "DD-RSH-CAM": 1.33}, {"member": "Ru", "r²SCAN+rVV10": 0.84, "HSE06": 1.02, "DD-RSH-CAM": 1.12}, {"member": "Rh", "r²SCAN+rVV10": 0.93, "HSE06": 1.11, "DD-RSH-CAM": 1.14}, {"member": "Pd", "r²SCAN+rVV10": 1.08, "HSE06": 1.21, "DD-RSH-CAM": 1.23}, {"member": "Ag", "note": "None was found in each method."}, {"member": "Cd", "note": "None is counted, though there may be one, in each method. It has no larger supercell."}, {"member": "In", "note": "None was found in each method."}, {"member": "Sn", "note": "A hydrogen-like model gives it in HSE06 and DD-RSH-CAM. It isn't settled in r²SCAN+rVV10.", "HSE06": 0.02, "DD-RSH-CAM": 0.02}, {"member": "Ba", "note": "It has no larger supercell. In HSE06 a state came from a start with a further trapped hole, which r²SCAN+rVV10 wasn't given.", "r²SCAN+rVV10": 1.25, "HSE06": 1.36, "DD-RSH-CAM": 1.38}, {"member": "La", "note": "None was found in HSE06 and DD-RSH-CAM. It has no larger supercell.", "r²SCAN+rVV10": 1.37}, {"member": "Ce", "note": "It was also given starting structures that our other runs suggested, which other members may have lacked.", "r²SCAN+rVV10": 1.25, "HSE06": 1.38, "DD-RSH-CAM": 1.37}, {"member": "Gd", "note": "None was found in each method. Its 4f electrons are held in the core."}, {"member": "Er", "note": "None was found in each method. Its 4f electrons are held in the core."}, {"member": "Hf", "note": "It rests on a trapped carrier's orbital in r²SCAN+rVV10.", "r²SCAN+rVV10": 0.28, "HSE06": 0.33, "DD-RSH-CAM": 0.36}, {"member": "Ta", "r²SCAN+rVV10": 0.86, "HSE06": 0.97, "DD-RSH-CAM": 1.03}, {"member": "W", "r²SCAN+rVV10": 0.63, "HSE06": 0.79, "DD-RSH-CAM": 0.84}, {"member": "Re", "r²SCAN+rVV10": 0.94, "HSE06": 1.07, "DD-RSH-CAM": 1.07}, {"member": "Ir", "r²SCAN+rVV10": 0.9, "HSE06": 1.06, "DD-RSH-CAM": 1.08}, {"member": "Pt", "r²SCAN+rVV10": 0.96, "HSE06": 1.07, "DD-RSH-CAM": 1.09}, {"member": "Au", "note": "None is counted, though there may be one, in each method. At a charge of +1 the larger supercell gave no usable energy for its lowest state."}, {"member": "Pb", "r²SCAN+rVV10": 0.42, "HSE06": 0.42, "DD-RSH-CAM": 0.41}, {"member": "Bi", "r²SCAN+rVV10": 0.8, "HSE06": 0.85, "DD-RSH-CAM": 0.84}]}, {"quantity": "the acceptor level, at which it turns negative, in eV above the valence-band top", "methods_and_checks": ["Each member is one guest atom in a supercell at one k-point, corrected for the cell's size, and usually by a larger cell in r²SCAN, which in narrow gaps has four. With VASP its structures were searched for in PBEsol and relaxed in r²SCAN, with rVV10 where that is named. The hybrids HSE06 and DD-RSH-CAM, in our DFT code, start mainly from those and from each other's, and r²SCAN's levels are set against HSE06's band edges, so the three aren't independent. Spin–orbit coupling is left out. Where an element has several sites, members may be on different ones. A value that isn't settled is left out, and the members' own records have further doubts. On 104 measured levels r²SCAN was 14% of the gap off on average, which passed our mark. It missed on 3d metals on a site and in Ge. On 105 measured levels HSE06 was 13% of the gap off on average, which passed our mark. It missed on 3d metals on a site, on interstitials and in Ge. On 98 measured levels DD-RSH-CAM was 16% of the gap off on average, which passed our mark. It missed on 3d metals on a site, on interstitials, in Ge, on single acceptors, on interstitial hydrogen and on 3d metals. The tests of the method as it's run here weren't blind: the calculation, and our rules for which values count, were refined after results on those cases had been seen, though nothing was fitted to them. In earlier blind tests against measurement, all three passed our mark on hydrogen and missed it on single donors, and r²SCAN passed it on 3d metals and missed it on single acceptors. A level in the gap is never negative, so the tally of signs says nothing here."], "members": [{"member": "Li", "note": "It has no larger supercell. In DD-RSH-CAM a state came from a start with a further trapped hole, which r²SCAN+rVV10 wasn't given.", "r²SCAN+rVV10": 0.17, "HSE06": 0.08, "DD-RSH-CAM": 0.16}, {"member": "Be", "note": "A hydrogen-like model gives it in each method.", "r²SCAN+rVV10": 0.06, "HSE06": 0.06, "DD-RSH-CAM": 0.06}, {"member": "B", "note": "None was found in each method."}, {"member": "C", "r²SCAN+rVV10": 1.1, "HSE06": 1.1, "DD-RSH-CAM": 1.09}, {"member": "Na", "note": "It has no larger supercell.", "r²SCAN+rVV10": 0.37, "HSE06": 0.28, "DD-RSH-CAM": 0.32}, {"member": "Mg", "note": "It is probably shallower than is given in r²SCAN+rVV10. A spread carrier makes it less sure in HSE06 and DD-RSH-CAM.", "r²SCAN+rVV10": 0.12, "HSE06": 0.24, "DD-RSH-CAM": 0.3}, {"member": "Si", "note": "None was found in each method."}, {"member": "P", "note": "None was found in each method."}, {"member": "K", "note": "It has no larger supercell.", "r²SCAN+rVV10": 0.51, "HSE06": 0.45, "DD-RSH-CAM": 0.47}, {"member": "Ca", "note": "It has no larger supercell.", "r²SCAN+rVV10": 0.3, "HSE06": 0.18, "DD-RSH-CAM": 0.25}, {"member": "Sc", "note": "None was found in each method."}, {"member": "Ti", "r²SCAN+rVV10": 1.22, "HSE06": 1.04, "DD-RSH-CAM": 0.93}, {"member": "V", "r²SCAN+rVV10": 1.11, "HSE06": 0.88, "DD-RSH-CAM": 0.65}, {"member": "Cr", "r²SCAN+rVV10": 0.96, "HSE06": 0.7, "DD-RSH-CAM": 0.49}, {"member": "Mn", "note": "It has no larger supercell.", "r²SCAN+rVV10": 0.37, "HSE06": 0.15, "DD-RSH-CAM": 0.16}, {"member": "Fe", "r²SCAN+rVV10": 0.82, "HSE06": 0.37, "DD-RSH-CAM": 0.22}, {"member": "Co", "note": "It has no larger supercell.", "r²SCAN+rVV10": 0.34, "HSE06": 0.09, "DD-RSH-CAM": 0.07}, {"member": "Ni", "note": "At a charge of +1 the larger supercell gave no usable energy for its lowest state.", "r²SCAN+rVV10": 0.49, "HSE06": 0.22, "DD-RSH-CAM": 0.19}, {"member": "Cu", "note": "It isn't settled in r²SCAN+rVV10.", "HSE06": 0.33, "DD-RSH-CAM": 0.36}, {"member": "Zn", "note": "It is probably shallower than is given in r²SCAN+rVV10. A spread carrier makes it less sure in HSE06 and DD-RSH-CAM.", "r²SCAN+rVV10": 0.13, "HSE06": 0.25, "DD-RSH-CAM": 0.31}, {"member": "Ga", "note": "None was found in each method."}, {"member": "Ge", "note": "None is counted, though there may be one, in r²SCAN+rVV10.", "HSE06": 1.42, "DD-RSH-CAM": 1.46}, {"member": "Sr", "r²SCAN+rVV10": 0.55, "HSE06": 0.42, "DD-RSH-CAM": 0.48}, {"member": "Y", "note": "None was found in each method."}, {"member": "Zr", "note": "None is counted, though there may be one, in each method."}, {"member": "Nb", "note": "None was found in r²SCAN+rVV10.", "HSE06": 1.39, "DD-RSH-CAM": 1.4}, {"member": "Ru", "r²SCAN+rVV10": 1.21, "HSE06": 1.1, "DD-RSH-CAM": 1.03}, {"member": "Rh", "r²SCAN+rVV10": 1.06, "HSE06": 0.93, "DD-RSH-CAM": 0.83}, {"member": "Pd", "r²SCAN+rVV10": 0.73, "HSE06": 0.62, "DD-RSH-CAM": 0.63}, {"member": "Ag", "note": "It isn't settled in r²SCAN+rVV10.", "HSE06": 0.41, "DD-RSH-CAM": 0.44}, {"member": "Cd", "note": "A hydrogen-like model gives it in HSE06. It isn't settled in r²SCAN+rVV10. It has no larger supercell.", "HSE06": 0.06, "DD-RSH-CAM": 0.11}, {"member": "In", "note": "None was found in each method."}, {"member": "Sn", "note": "None is counted, though there may be one, in each method."}, {"member": "Ba", "note": "It has no larger supercell. In HSE06 a state came from a start with a further trapped hole, which r²SCAN+rVV10 wasn't given.", "r²SCAN+rVV10": 0.67, "HSE06": 0.53, "DD-RSH-CAM": 0.59}, {"member": "La", "note": "None was found in each method. It has no larger supercell."}, {"member": "Ce", "note": "None was found in each method. It was also given starting structures that our other runs suggested, which other members may have lacked."}, {"member": "Gd", "note": "None was found in each method. Its 4f electrons are held in the core."}, {"member": "Er", "note": "None was found in each method. Its 4f electrons are held in the core."}, {"member": "Hf", "note": "None is counted, though there may be one, in each method."}, {"member": "Ta", "note": "None was found in each method."}, {"member": "W", "note": "None was found in r²SCAN+rVV10 and HSE06.", "DD-RSH-CAM": 1.45}, {"member": "Re", "r²SCAN+rVV10": 1.34, "HSE06": 1.28, "DD-RSH-CAM": 1.13}, {"member": "Ir", "HSE06": 1.07, "DD-RSH-CAM": 1.08}, {"member": "Pt", "r²SCAN+rVV10": 0.82, "HSE06": 0.74, "DD-RSH-CAM": 0.76}, {"member": "Au", "note": "At a charge of +1 the larger supercell gave no usable energy for its lowest state.", "r²SCAN+rVV10": 0.69, "HSE06": 0.57, "DD-RSH-CAM": 0.6}, {"member": "Pb", "r²SCAN+rVV10": 1.33, "HSE06": 1.3, "DD-RSH-CAM": 1.34}, {"member": "Bi", "note": "None was found in each method."}]}, {"quantity": "formation energy from the elements at 0 K, with the Fermi level in mid-gap, in eV", "methods_and_checks": ["The guest comes from its element at 0 K, and any atom that it replaces returns to its own, so no compound limits their chemical potentials. The Fermi level is in the middle of HSE06's gap, and each method has its own lowest charge there. The elements have r²SCAN's structures and magnetic orders in each method, but for weak moments and moves worth under 0.05 eV, and any change that r²SCAN found in a larger supercell is added in each. Unless it's noted otherwise, the r²SCAN and rev-vdW-DF2 values are VASP's, shifted by our DFT code's difference from it on single points in r²SCAN. The HSE06 value comes from the same code and supercells as its levels, with no dispersion forces. The rev-vdW-DF2 value comes from single points in VASP on r²SCAN's structures and spins, at each charge within 0.5 eV of the lowest in r²SCAN. HSE06's and rev-vdW-DF2's formation energies haven't been checked against measurements."], "members": [{"member": "Li", "note": "It has no larger supercell. In DD-RSH-CAM a state came from a start with a further trapped hole, which r²SCAN+rVV10 wasn't given.", "r²SCAN+rVV10": 0.93, "HSE06": 0.93, "rev-vdW-DF2": 0.79}, {"member": "Be", "r²SCAN+rVV10": 0.79, "HSE06": 0.75, "rev-vdW-DF2": 0.62}, {"member": "B", "r²SCAN+rVV10": 2.11, "HSE06": 2.15, "rev-vdW-DF2": 1.84}, {"member": "C", "r²SCAN+rVV10": 4.85, "HSE06": 5.05, "rev-vdW-DF2": 4.36}, {"member": "Na", "note": "The charge in mid-gap is −1 in r²SCAN+rVV10, −2 in HSE06, −1 in rev-vdW-DF2. It has no larger supercell.", "r²SCAN+rVV10": 1.75, "HSE06": 1.9, "rev-vdW-DF2": 1.81}, {"member": "Mg", "r²SCAN+rVV10": 0.13, "HSE06": 0.19, "rev-vdW-DF2": 0.2}, {"member": "Si", "HSE06": 1.27, "rev-vdW-DF2": 1.1}, {"member": "P", "r²SCAN+rVV10": 2.19, "HSE06": 2.28, "rev-vdW-DF2": 1.93}, {"member": "K", "note": "It has no larger supercell.", "r²SCAN+rVV10": 2.36, "HSE06": 2.69, "rev-vdW-DF2": 2.33}, {"member": "Ca", "note": "It has no larger supercell.", "r²SCAN+rVV10": 0.04, "HSE06": 0.21, "rev-vdW-DF2": 0.21}, {"member": "Sc", "note": "HSE06's value rests on elemental Sc, and a hybrid is poorly suited to a metal with partly filled d bands.", "r²SCAN+rVV10": -0.43, "HSE06": -0.38, "rev-vdW-DF2": -0.16}, {"member": "Ti", "note": "The charge in mid-gap is 0 in r²SCAN+rVV10, 0 in HSE06, +1 in rev-vdW-DF2. HSE06's value rests on elemental Ti, and a hybrid is poorly suited to a metal with partly filled d bands.", "r²SCAN+rVV10": 0.84, "HSE06": 0.66, "rev-vdW-DF2": 1.12}, {"member": "V", "note": "HSE06's value rests on elemental V, and a hybrid is poorly suited to a metal with partly filled d bands.", "r²SCAN+rVV10": 1.2, "HSE06": 0.64, "rev-vdW-DF2": 1.73}, {"member": "Cr", "note": "The charge in mid-gap is 0 in r²SCAN+rVV10, −1 in HSE06, 0 in rev-vdW-DF2. HSE06's value rests on elemental Cr, and a hybrid is poorly suited to a magnetic metal.", "r²SCAN+rVV10": 1.59, "HSE06": 1.45, "rev-vdW-DF2": 1.96}, {"member": "Mn", "note": "HSE06's value rests on elemental Mn, and a hybrid is poorly suited to a magnetic metal. It has no larger supercell.", "r²SCAN+rVV10": 0.74, "HSE06": 0.09, "rev-vdW-DF2": 1.42}, {"member": "Fe", "note": "The charge in mid-gap is 0 in r²SCAN+rVV10, −1 in HSE06, 0 in rev-vdW-DF2. HSE06's value rests on elemental Fe, and a hybrid is poorly suited to a magnetic metal.", "r²SCAN+rVV10": 1.83, "HSE06": 1.13, "rev-vdW-DF2": 2.04}, {"member": "Co", "note": "HSE06's value rests on elemental Co, and a hybrid is poorly suited to a magnetic metal. It has no larger supercell.", "r²SCAN+rVV10": 1.78, "HSE06": 0.88, "rev-vdW-DF2": 2.06}, {"member": "Ni", "note": "HSE06's value rests on elemental Ni, and a hybrid is poorly suited to a magnetic metal. At a charge of +1 the larger supercell gave no usable energy for its lowest state.", "r²SCAN+rVV10": 1.67, "HSE06": 1.1, "rev-vdW-DF2": 1.69}, {"member": "Cu", "r²SCAN+rVV10": 1.79, "HSE06": 1.65}, {"member": "Zn", "r²SCAN+rVV10": 0.56, "HSE06": 0.48, "rev-vdW-DF2": 0.51}, {"member": "Ga", "r²SCAN+rVV10": 0.16, "HSE06": 0.15, "rev-vdW-DF2": 0.18}, {"member": "Ge", "r²SCAN+rVV10": 1.11, "rev-vdW-DF2": 1.0}, {"member": "Sr", "r²SCAN+rVV10": 0.52, "HSE06": 0.69, "rev-vdW-DF2": 0.65}, {"member": "Y", "note": "HSE06's value rests on elemental Y, and a hybrid is poorly suited to a metal with partly filled d bands.", "r²SCAN+rVV10": -0.37, "HSE06": -0.29, "rev-vdW-DF2": -0.02}, {"member": "Zr", "note": "HSE06's value rests on elemental Zr, and a hybrid is poorly suited to a metal with partly filled d bands.", "r²SCAN+rVV10": 0.84, "HSE06": 1.04, "rev-vdW-DF2": 1.1}, {"member": "Nb", "note": "HSE06's value rests on elemental Nb, and a hybrid is poorly suited to a metal with partly filled d bands.", "r²SCAN+rVV10": 2.1, "HSE06": 2.06, "rev-vdW-DF2": 2.56}, {"member": "Ru", "note": "HSE06's value rests on elemental Ru, and a hybrid is poorly suited to a metal with partly filled d bands.", "r²SCAN+rVV10": 2.46, "HSE06": 2.13, "rev-vdW-DF2": 2.5}, {"member": "Rh", "note": "HSE06's value rests on elemental Rh, and a hybrid is poorly suited to a metal with partly filled d bands.", "r²SCAN+rVV10": 1.79, "HSE06": 1.41, "rev-vdW-DF2": 1.69}, {"member": "Pd", "note": "The charge in mid-gap is 0 in r²SCAN+rVV10, −1 in HSE06, 0 in rev-vdW-DF2. HSE06's value rests on elemental Pd, and a hybrid is poorly suited to a metal with partly filled d bands.", "r²SCAN+rVV10": 1.74, "HSE06": 1.41, "rev-vdW-DF2": 1.54}, {"member": "Ag", "r²SCAN+rVV10": 2.01, "HSE06": 1.9}, {"member": "Cd", "note": "It has no larger supercell.", "r²SCAN+rVV10": 0.78, "HSE06": 0.77, "rev-vdW-DF2": 0.84}, {"member": "In", "r²SCAN+rVV10": 0.23, "HSE06": 0.31, "rev-vdW-DF2": 0.46}, {"member": "Sn", "r²SCAN+rVV10": 0.81, "HSE06": 0.94, "rev-vdW-DF2": 0.86}, {"member": "Ba", "note": "It has no larger supercell. In HSE06 a state came from a start with a further trapped hole, which r²SCAN+rVV10 wasn't given.", "r²SCAN+rVV10": 0.78, "HSE06": 0.99, "rev-vdW-DF2": 0.87}, {"member": "La", "note": "HSE06's value rests on elemental La, and a hybrid is poorly suited to a metal with partly filled d bands. It has no larger supercell.", "r²SCAN+rVV10": -0.11, "HSE06": 0.0, "rev-vdW-DF2": 0.17}, {"member": "Ce", "note": "HSE06's value rests on elemental Ce, and a hybrid is poorly suited to a metal with partly filled d bands. It was also given starting structures that our other runs suggested, which other members may have lacked.", "r²SCAN+rVV10": 0.12, "HSE06": -0.65, "rev-vdW-DF2": 0.68}, {"member": "Gd", "note": "The 4f electrons of Gd are held in the core, in the metal too, which may move all these values alike by some tenths of an eV. Its 4f electrons are held in the core.", "r²SCAN+rVV10": -0.27, "HSE06": -0.19, "rev-vdW-DF2": 0.14}, {"member": "Er", "note": "The 4f electrons of Er are held in the core, in the metal too, which may move all these values alike by some tenths of an eV. Its 4f electrons are held in the core.", "r²SCAN+rVV10": -0.31, "HSE06": -0.23, "rev-vdW-DF2": 0.08}, {"member": "Hf", "note": "HSE06's value rests on elemental Hf, and a hybrid is poorly suited to a metal with partly filled d bands.", "r²SCAN+rVV10": 1.07, "HSE06": 1.21, "rev-vdW-DF2": 1.3}, {"member": "Ta", "note": "The charge in mid-gap is 0 in r²SCAN+rVV10, 0 in HSE06, +1 in rev-vdW-DF2. HSE06's value rests on elemental Ta, and a hybrid is poorly suited to a metal with partly filled d bands.", "r²SCAN+rVV10": 2.84, "HSE06": 2.82, "rev-vdW-DF2": 3.19}, {"member": "W", "note": "The charge in mid-gap is +1 in r²SCAN+rVV10, 0 in HSE06, +1 in rev-vdW-DF2. HSE06's value rests on elemental W, and a hybrid is poorly suited to a metal with partly filled d bands.", "r²SCAN+rVV10": 3.96, "HSE06": 4.04, "rev-vdW-DF2": 4.12}, {"member": "Re", "note": "HSE06's value rests on elemental Re, and a hybrid is poorly suited to a metal with partly filled d bands.", "r²SCAN+rVV10": 3.91, "HSE06": 3.8, "rev-vdW-DF2": 3.92}, {"member": "Ir", "note": "HSE06's value rests on elemental Ir, and a hybrid is poorly suited to a metal with partly filled d bands.", "r²SCAN+rVV10": 2.34, "HSE06": 2.08, "rev-vdW-DF2": 2.26}, {"member": "Pt", "note": "HSE06's value rests on elemental Pt, and a hybrid is poorly suited to a metal with partly filled d bands.", "r²SCAN+rVV10": 1.69, "HSE06": 1.47, "rev-vdW-DF2": 1.58}, {"member": "Au", "note": "At a charge of +1 the larger supercell gave no usable energy for its lowest state.", "r²SCAN+rVV10": 1.89, "HSE06": 1.79, "rev-vdW-DF2": 1.76}, {"member": "Pb", "r²SCAN+rVV10": 1.31, "HSE06": 1.46, "rev-vdW-DF2": 1.46}, {"member": "Bi", "r²SCAN+rVV10": 1.8, "HSE06": 1.92, "rev-vdW-DF2": 1.77}]}, {"quantity": "its charge with the Fermi level in mid-gap", "methods_and_checks": ["Each member is one guest atom in a supercell at one k-point, corrected for the cell's size, and usually by a larger cell in r²SCAN, which in narrow gaps has four. With VASP its structures were searched for in PBEsol and relaxed in r²SCAN, with rVV10 where that is named. The hybrids HSE06 and DD-RSH-CAM, in our DFT code, start mainly from those and from each other's, and r²SCAN's levels are set against HSE06's band edges, so the three aren't independent. Spin–orbit coupling is left out. Where an element has several sites, members may be on different ones. A value that isn't settled is left out, and the members' own records have further doubts. On 104 measured levels r²SCAN was 14% of the gap off on average, which passed our mark. It missed on 3d metals on a site and in Ge. On 105 measured levels HSE06 was 13% of the gap off on average, which passed our mark. It missed on 3d metals on a site, on interstitials and in Ge. On 98 measured levels DD-RSH-CAM was 16% of the gap off on average, which passed our mark. It missed on 3d metals on a site, on interstitials, in Ge, on single acceptors, on interstitial hydrogen and on 3d metals. The tests of the method as it's run here weren't blind: the calculation, and our rules for which values count, were refined after results on those cases had been seen, though nothing was fitted to them. In earlier blind tests against measurement, all three passed our mark on hydrogen and missed it on single donors, and r²SCAN passed it on 3d metals and missed it on single acceptors. In the tallies, a charge of 0 or two equal charges count as too close to tell."], "members": [{"member": "Li", "note": "It has no larger supercell. In DD-RSH-CAM a state came from a start with a further trapped hole, which r²SCAN+rVV10 wasn't given.", "r²SCAN+rVV10": -2.0, "HSE06": -2.0, "DD-RSH-CAM": -2.0}, {"member": "Be", "r²SCAN+rVV10": -1.0, "HSE06": -1.0, "DD-RSH-CAM": -1.0}, {"member": "B", "r²SCAN+rVV10": 0.0, "HSE06": 0.0, "DD-RSH-CAM": 0.0}, {"member": "C", "r²SCAN+rVV10": 1.0, "HSE06": 1.0, "DD-RSH-CAM": 1.0}, {"member": "Na", "note": "It has no larger supercell.", "r²SCAN+rVV10": -1.0, "HSE06": -2.0, "DD-RSH-CAM": -2.0}, {"member": "Mg", "r²SCAN+rVV10": -1.0, "HSE06": -1.0, "DD-RSH-CAM": -1.0}, {"member": "Si", "r²SCAN+rVV10": 1.0, "HSE06": 1.0, "DD-RSH-CAM": 1.0}, {"member": "P", "r²SCAN+rVV10": 0.0, "HSE06": 0.0, "DD-RSH-CAM": 0.0}, {"member": "K", "note": "It has no larger supercell.", "r²SCAN+rVV10": -1.0, "HSE06": -1.0, "DD-RSH-CAM": -1.0}, {"member": "Ca", "note": "It has no larger supercell.", "r²SCAN+rVV10": -1.0, "HSE06": -1.0, "DD-RSH-CAM": -1.0}, {"member": "Sc", "r²SCAN+rVV10": 0.0, "HSE06": 0.0, "DD-RSH-CAM": 0.0}, {"member": "Ti", "r²SCAN+rVV10": 0.0, "HSE06": 0.0, "DD-RSH-CAM": 0.0}, {"member": "V", "r²SCAN+rVV10": 0.0, "HSE06": 0.0, "DD-RSH-CAM": -1.0}, {"member": "Cr", "r²SCAN+rVV10": 0.0, "HSE06": -1.0, "DD-RSH-CAM": -1.0}, {"member": "Mn", "note": "It has no larger supercell.", "r²SCAN+rVV10": -1.0, "HSE06": -1.0, "DD-RSH-CAM": -1.0}, {"member": "Fe", "r²SCAN+rVV10": 0.0, "HSE06": -1.0, "DD-RSH-CAM": -1.0}, {"member": "Co", "note": "It has no larger supercell.", "r²SCAN+rVV10": -1.0, "HSE06": -1.0, "DD-RSH-CAM": -1.0}, {"member": "Ni", "note": "At a charge of +1 the larger supercell gave no usable energy for its lowest state.", "r²SCAN+rVV10": -1.0, "HSE06": -1.0, "DD-RSH-CAM": -1.0}, {"member": "Cu", "r²SCAN+rVV10": -1.0, "HSE06": -1.0, "DD-RSH-CAM": -1.0}, {"member": "Zn", "r²SCAN+rVV10": -1.0, "HSE06": -1.0, "DD-RSH-CAM": -1.0}, {"member": "Ga", "r²SCAN+rVV10": 0.0, "HSE06": 0.0, "DD-RSH-CAM": 0.0}, {"member": "Ge", "r²SCAN+rVV10": 1.0, "HSE06": 1.0, "DD-RSH-CAM": 1.0}, {"member": "Sr", "r²SCAN+rVV10": -1.0, "HSE06": -1.0, "DD-RSH-CAM": -1.0}, {"member": "Y", "r²SCAN+rVV10": 0.0, "HSE06": 0.0, "DD-RSH-CAM": 0.0}, {"member": "Zr", "r²SCAN+rVV10": 1.0, "HSE06": 1.0, "DD-RSH-CAM": 1.0}, {"member": "Nb", "r²SCAN+rVV10": 0.0, "HSE06": 0.0, "DD-RSH-CAM": 0.0}, {"member": "Ru", "r²SCAN+rVV10": 0.0, "HSE06": 0.0, "DD-RSH-CAM": 0.0}, {"member": "Rh", "r²SCAN+rVV10": 0.0, "HSE06": 0.0, "DD-RSH-CAM": 0.0}, {"member": "Pd", "r²SCAN+rVV10": 0.0, "HSE06": -1.0, "DD-RSH-CAM": -1.0}, {"member": "Ag", "r²SCAN+rVV10": -1.0, "HSE06": -1.0, "DD-RSH-CAM": -1.0}, {"member": "Cd", "note": "It has no larger supercell.", "r²SCAN+rVV10": -1.0, "HSE06": -1.0, "DD-RSH-CAM": -1.0}, {"member": "In", "r²SCAN+rVV10": 0.0, "HSE06": 0.0, "DD-RSH-CAM": 0.0}, {"member": "Sn", "r²SCAN+rVV10": 1.0, "HSE06": 1.0, "DD-RSH-CAM": 1.0}, {"member": "Ba", "note": "It has no larger supercell. In HSE06 a state came from a start with a further trapped hole, which r²SCAN+rVV10 wasn't given.", "r²SCAN+rVV10": -1.0, "HSE06": -1.0, "DD-RSH-CAM": -1.0}, {"member": "La", "note": "It has no larger supercell.", "r²SCAN+rVV10": 0.0, "HSE06": 0.0, "DD-RSH-CAM": 0.0}, {"member": "Ce", "note": "It was also given starting structures that our other runs suggested, which other members may have lacked.", "r²SCAN+rVV10": 0.0, "HSE06": 0.0, "DD-RSH-CAM": 0.0}, {"member": "Gd", "note": "Its 4f electrons are held in the core.", "r²SCAN+rVV10": 0.0, "HSE06": 0.0, "DD-RSH-CAM": 0.0}, {"member": "Er", "note": "Its 4f electrons are held in the core.", "r²SCAN+rVV10": 0.0, "HSE06": 0.0, "DD-RSH-CAM": 0.0}, {"member": "Hf", "r²SCAN+rVV10": 1.0, "HSE06": 1.0, "DD-RSH-CAM": 1.0}, {"member": "Ta", "r²SCAN+rVV10": 0.0, "HSE06": 0.0, "DD-RSH-CAM": 0.0}, {"member": "W", "r²SCAN+rVV10": 1.0, "HSE06": 0.0, "DD-RSH-CAM": 0.0}, {"member": "Re", "r²SCAN+rVV10": 0.0, "HSE06": 0.0, "DD-RSH-CAM": 0.0}, {"member": "Ir", "r²SCAN+rVV10": 0.0, "HSE06": 0.0, "DD-RSH-CAM": 0.0}, {"member": "Pt", "r²SCAN+rVV10": 0.0, "HSE06": 0.0, "DD-RSH-CAM": 0.0}, {"member": "Au", "note": "At a charge of +1 the larger supercell gave no usable energy for its lowest state.", "r²SCAN+rVV10": -1.0, "HSE06": -1.0, "DD-RSH-CAM": -1.0}, {"member": "Pb", "r²SCAN+rVV10": 1.0, "HSE06": 1.0, "DD-RSH-CAM": 1.0}, {"member": "Bi", "r²SCAN+rVV10": 0.0, "HSE06": 0.0, "DD-RSH-CAM": 0.0}], "agreement": {"all methods": {"on_each_member's_sign": {"agree": 23, "disagree": 0, "too_close_to_tell": 24}, "on_each_pair's_order": {"agree": 618, "disagree": 0, "too_close_to_tell": 463}}, "HSE06 against r²SCAN+rVV10": {"on_each_member's_sign": {"agree": 23, "disagree": 0, "too_close_to_tell": 24}, "on_each_pair's_order": {"agree": 632, "disagree": 0, "too_close_to_tell": 449}, "mean_difference": -0.106, "mean_absolute_difference_as_percent_of_the_mean_size": 20.0, "mean_absolute_difference_in_changes_between_members_as_percent_of_their_mean_size": 24.6}, "DD-RSH-CAM against r²SCAN+rVV10": {"on_each_member's_sign": {"agree": 23, "disagree": 0, "too_close_to_tell": 24}, "on_each_pair's_order": {"agree": 619, "disagree": 0, "too_close_to_tell": 462}, "mean_difference": -0.128, "mean_absolute_difference_as_percent_of_the_mean_size": 24.0, "mean_absolute_difference_in_changes_between_members_as_percent_of_their_mean_size": 28.8}}}, {"quantity": "the distance from the guest to its nearest atom at that charge, in Å", "methods_and_checks": ["It is VASP's, in the first supercell, after a search in PBEsol, and wasn't checked against measurement. Each functional relaxes from the last one's structure, and stops once it's predicted to gain under 8 meV more (16 in r²SCAN, after its first step), so distances may be a few hundredths of an Å off its own minimum, or still the last one's."], "members": [{"member": "Li", "note": "It has no larger supercell. In DD-RSH-CAM a state came from a start with a further trapped hole, which r²SCAN+rVV10 wasn't given.", "r²SCAN+rVV10": 2.46}, {"member": "Be", "r²SCAN+rVV10": 2.33}, {"member": "B", "r²SCAN+rVV10": 2.18}, {"member": "C", "r²SCAN+rVV10": 2.12}, {"member": "Na", "note": "It has no larger supercell.", "r²SCAN+rVV10": 2.64}, {"member": "Mg", "r²SCAN+rVV10": 2.59}, {"member": "Si", "r²SCAN+rVV10": 2.45}, {"member": "P", "r²SCAN+rVV10": 2.61}, {"member": "K", "note": "It has no larger supercell.", "r²SCAN+rVV10": 2.93}, {"member": "Ca", "note": "It has no larger supercell.", "r²SCAN+rVV10": 2.77}, {"member": "Sc", "r²SCAN+rVV10": 2.63}, {"member": "Ti", "r²SCAN+rVV10": 2.54}, {"member": "V", "r²SCAN+rVV10": 2.51}, {"member": "Cr", "r²SCAN+rVV10": 2.49}, {"member": "Mn", "note": "It has no larger supercell.", "r²SCAN+rVV10": 2.52}, {"member": "Fe", "r²SCAN+rVV10": 2.45}, {"member": "Co", "note": "It has no larger supercell.", "r²SCAN+rVV10": 2.4}, {"member": "Ni", "note": "At a charge of +1 the larger supercell gave no usable energy for its lowest state.", "r²SCAN+rVV10": 2.37}, {"member": "Cu", "r²SCAN+rVV10": 2.4}, {"member": "Zn", "r²SCAN+rVV10": 2.48}, {"member": "Ga", "r²SCAN+rVV10": 2.52}, {"member": "Ge", "r²SCAN+rVV10": 2.53}, {"member": "Sr", "r²SCAN+rVV10": 2.94}, {"member": "Y", "r²SCAN+rVV10": 2.74}, {"member": "Zr", "r²SCAN+rVV10": 2.64}, {"member": "Nb", "r²SCAN+rVV10": 2.59}, {"member": "Ru", "r²SCAN+rVV10": 2.44}, {"member": "Rh", "r²SCAN+rVV10": 2.44}, {"member": "Pd", "r²SCAN+rVV10": 2.46}, {"member": "Ag", "r²SCAN+rVV10": 2.55}, {"member": "Cd", "note": "It has no larger supercell.", "r²SCAN+rVV10": 2.62}, {"member": "In", "r²SCAN+rVV10": 2.66}, {"member": "Sn", "r²SCAN+rVV10": 2.66}, {"member": "Ba", "note": "It has no larger supercell. In HSE06 a state came from a start with a further trapped hole, which r²SCAN+rVV10 wasn't given.", "r²SCAN+rVV10": 3.07}, {"member": "La", "note": "It has no larger supercell.", "r²SCAN+rVV10": 2.84}, {"member": "Ce", "note": "It was also given starting structures that our other runs suggested, which other members may have lacked.", "r²SCAN+rVV10": 2.82}, {"member": "Gd", "note": "Its 4f electrons are held in the core.", "r²SCAN+rVV10": 2.76}, {"member": "Er", "note": "Its 4f electrons are held in the core.", "r²SCAN+rVV10": 2.72}, {"member": "Hf", "r²SCAN+rVV10": 2.6}, {"member": "Ta", "r²SCAN+rVV10": 2.57}, {"member": "W", "r²SCAN+rVV10": 2.5}, {"member": "Re", "r²SCAN+rVV10": 2.44}, {"member": "Ir", "r²SCAN+rVV10": 2.42}, {"member": "Pt", "r²SCAN+rVV10": 2.44}, {"member": "Au", "note": "At a charge of +1 the larger supercell gave no usable energy for its lowest state.", "r²SCAN+rVV10": 2.5}, {"member": "Pb", "r²SCAN+rVV10": 2.75}, {"member": "Bi", "r²SCAN+rVV10": 2.92}]}]}